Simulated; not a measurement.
{"material": "P6₃mc KSnAs(10-10) on I4/mmm Ca₄As₂O(101)", "family": "junctions of semiconductors and insulators", "design": {"substrate": "Ca4As2O", "film": "KSnAs", "fit": 1}, "method": "One abrupt interface between two stoichiometric slabs in vacuum, at 0 K, with the film strained to the substrate. Indices are on the axes of each space group's standard setting. Each crystal was relaxed beforehand in r²SCAN+rVV10 in VASP. The learned potential PET-MAD ranked its faces and endings, and with D3 chose the arrangement, and but for magnetic metals and some other magnets set the film's thinning and inner displacements and each slab's far face, which DFT holds as they are. r²SCAN+rVV10 in our DFT code (PAW, 480 eV, dipole correction) relaxed up to 6 Å on each side of the interface, and the same atoms of each slab alone, for up to three pairs of endings. The values are those of the pair with the highest work of separation less the cost of its two cuts, which is the potential's less what the bare slabs gain in DFT. Band edges are those of the unstrained bulk crystals in HSE06, plus any spin–orbit shift from r²SCAN in VASP, lined up by the atoms' potentials in each slab's middle, and followed to the interface along any field there.", "check_against_measurements": {"summary": "The valence offsets were compared with published measurements on 103 pairs, whatever face was measured, and the conduction offsets on 40, many of them derived from measured gaps. They were 0.91 and 0.93 eV off (root mean square). Half of the valence offsets were within 0.38 eV, but 19 missed by over 1 eV, and the worst by 3.9 eV. Sorted afterwards, those with a face that is said to be made neutral by a partly filled plane, or with a warning of a field, did no better than predicting no change, and those with a gap of over 6 eV were about 1.2 eV off. The work and the dipole are unchecked. About a fifth of the library was added after this comparison: most of its magnets, ordered alloys and semimetals, every crystal of over 24 atoms, and those with Pr, Nd or a noble gas.", "properties": {"valence offset": {"bar": "missed, with a mean error in a change of 0.92 eV, against a bar of 0.35 and 1.76 for predicting no change", "least_change_taken_as_resolved": "0.95 eV"}, "conduction offset": {"bar": "missed, with a mean error in a change of 0.70 eV, against a bar of 0.35 and 1.42 for predicting no change", "least_change_taken_as_resolved": "0.95 eV"}}}, "known_limit": "Our DFT code often warns that a k-mesh, which is shifted off Γ, lacks the crystal's symmetry. For 107 bulk crystals with that warning, the HSE06 gaps were within 0.1 eV of VASP's. Its effect on the slabs is untested.", "warnings": ["Nothing tests how far the two crystals would react in time, or whether this interface could be grown. Other faces, endings or oxygen contents can give very different values."], "caution": "Some of these results are doubtful; see the notes after them.", "substrate": {"formula": "Ca4As2O", "space_group": "I4/mmm", "lattice_lengths_A": [4.53, 4.53, 15.358], "face": "(101)", "cells_in_the_ending": 1, "outer_planes_before_relaxing": "Ca, As at 0.8 Å, Ca at 1.4 Å, As at 2.0 Å", "on_the_relaxed_bare_face": "each element's outermost atom lies at a depth of 0.0 Å for Ca, 0.5 Å for As and 3.0 Å for O", "hse06_gap_eV": 1.86, "r2scan_rvv10_gap_without_spin_orbit_coupling_eV": 1.55, "spin_orbit_coupling_included": true, "bare_ionisation_energy_eV": 3.29, "bare_electron_affinity_eV": 1.43}, "film": {"formula": "KSnAs", "space_group": "P6_3mc", "lattice_lengths_A": [4.12, 4.12, 12.69], "face": "(10-10)", "cells_in_the_ending": 1, "outer_planes_before_relaxing": "Sn, KAs at 1.2 Å, KAs at 2.4 Å (the cut goes through a plane of Sn₂, and leaves it partly filled, with Sn)", "on_the_relaxed_bare_face": "each element's outermost atom lies at a depth of 0.0 Å for Sn, 0.0 Å for K and 0.4 Å for As", "note": "The lattice lengths are the unstrained crystal's, and the bare levels the strained film's.", "hse06_gap_eV": 0.86, "r2scan_rvv10_gap_without_spin_orbit_coupling_eV": 0.72, "spin_orbit_coupling_included": true, "bare_ionisation_energy_eV": 3.05, "bare_electron_affinity_eV": 2.19}, "fit": "2 cells of KSnAs(10-10) on 3 of Ca₄As₂O(101), with [1-210] along [1-1-1], in 108.8 Å² and 210 atoms; the film is strained by +4.1% and −0.1% in the plane and −0.9% along its normal", "values": {"valence_offset_eV": 0.72, "conduction_offset_eV": -0.27, "work_of_separation_J_per_m2": 0.87, "shortest_distance_across_A": 2.68, "interface_dipole_eV": 0.49, "alignment": "straddling (type I), with the lower conduction edge in KSnAs and the higher valence edge in KSnAs"}, "standard_errors": {}, "definitions": {"valence_offset_eV": "The film's valence edge less the substrate's.", "conduction_offset_eV": "The film's conduction edge less the substrate's.", "work_of_separation_J_per_m2": "The energy to part the interface into two relaxed slabs, with the film still strained.", "shortest_distance_across_A": "The shortest distance between an atom of the substrate and one of the film.", "interface_dipole_eV": "How far joining raises the film's levels against the substrate's, from where a common vacuum level puts them."}, "search": ["the learned potential PET-MAD, with D3's dispersion, relaxed 32 placings of 2 pairs of endings, and has a work of separation of 0.87 J/m² for this one", "Ca₄As₂O ends, before relaxing and in one cell of its face, in Ca, As at 0.8 Å, Ca at 1.4 Å, As at 2.0 Å", "KSnAs ends, before relaxing and in one cell of its face, in Sn, KAs at 1.2 Å, KAs at 2.4 Å (the cut goes through a plane of Sn₂, and leaves it partly filled, with Sn)"], "other_endings": ["in the same DFT with Ca₄As₂O ending in CaO, Ca at 0.7 Å, As at 1.6 Å, Ca at 2.2 Å, which ranks 0.07 J/m² behind: valence offset +0.93 eV, conduction offset −0.07 eV, dipole +1.24 eV and work of separation 0.80 J/m², with a bare ionisation energy of 2.73 eV for Ca₄As₂O and Sn–O nearest across (its joined cell's furthest atom, of K, moved 2.46 Å; less sure, for next to no gap in the joined cell, states deep in a bare slab's gap and a rearranged joined cell)"], "bonding": "shortest distance across 2.68 Å (Sn–As, the film's atom first); contacts within 1.17 times their covalent radii and 0.7 Å of both atoms' shortest: Sn–As 1.8 per nm² at 2.68–2.96 Å, As–Ca 2.8 per nm² at 2.98–3.12 Å, Sn–Ca 3.7 per nm² at 3.08–3.57 Å, K–As 1.8 per nm² at 3.28–3.43 Å, K–Ca 2.8 per nm² at 3.50–3.72 Å", "structure": {"cell_A": [[2.265, 8.006, 0.0], [-13.591, 0.0, 0.0], [0.0, 0.0, 64.0]], "symbols": "Ca O Ca As Ca As Ca Ca O Ca As Ca As Ca Ca O Ca As Ca As Ca Ca O Ca As Ca As Ca Ca O Ca As Ca As Ca Ca O Ca As Ca As Ca Ca O Ca As Ca As Ca Ca O Ca As Ca As Ca Ca O Ca As Ca As Ca Ca O Ca As Ca As Ca Ca O Ca As Ca As Ca Ca O Ca As Ca As Ca Ca O Ca As Ca As Ca Ca O Ca As Ca As Ca Ca O Ca As Ca As Ca Ca O Ca As Ca As Ca Ca O Ca As Ca As Ca Ca O Ca As Ca As Ca Sn K As K As Sn Sn K As K As Sn Sn K As K As Sn Sn K As K As Sn Sn K As K As Sn Sn K As K As Sn Sn K As K As Sn Sn K As K As Sn Sn K As K As Sn Sn K As K As Sn Sn K As K As Sn Sn K As K As Sn Sn K As K As Sn Sn K As K As Sn", "substrate_atoms": 126, "positions_from_the_learned_potential_A": [[-6.8, 7.58, 7.18], [-11.33, 0.14, 7.3], [-6.8, 2.12, 8.38], [-6.8, 5.04, 8.86], [-9.06, 6.9, 9.27], [-9.07, 1.07, 9.98], [-9.06, 3.94, 10.83], [-6.8, 6.45, 11.53], [-9.06, 6.46, 11.53], [-6.8, 0.93, 12.26], [-6.8, 3.75, 13.1], [-9.06, 5.77, 13.69], [-6.8, 7.78, 14.28], [-9.06, 2.6, 15.12], [-6.8, 5.13, 15.86], [-9.06, 5.13, 15.86], [-9.06, 7.65, 16.61], [-6.8, 2.47, 17.44], [-9.06, 4.49, 18.04], [-6.8, 6.5, 18.63], [-9.06, 1.32, 19.46], [-6.8, 3.85, 20.21], [-9.06, 3.85, 20.21], [-9.06, 6.37, 20.95], [-6.8, 1.19, 21.79], [-9.06, 3.2, 22.38], [-6.8, 5.22, 22.98], [-9.06, 0.04, 23.81], [-6.8, 2.56, 24.55], [-9.06, 2.56, 24.55], [-9.06, 5.09, 25.3], [-9.06, 7.91, 26.13], [-9.06, 1.92, 26.73], [-6.8, 3.99, 27.28], [-6.7, 6.85, 28.17], [-6.75, 1.27, 28.96], [-9.05, 1.29, 28.93], [-8.96, 3.77, 29.44], [-9.02, 6.74, 30.44], [-9.0, 0.91, 31.28], [-6.76, 2.78, 31.41], [-6.9, 5.44, 31.98], [-2.27, 7.58, 7.18], [-6.8, 0.14, 7.3], [-2.27, 2.12, 8.38], [-2.27, 5.04, 8.86], [-4.53, 6.9, 9.27], [-4.54, 1.07, 9.98], [-4.53, 3.94, 10.83], [-2.27, 6.45, 11.53], [-4.53, 6.46, 11.53], [-2.27, 0.93, 12.26], [-2.27, 3.75, 13.1], [-4.53, 5.77, 13.69], [-2.27, 7.78, 14.28], [-4.53, 2.6, 15.12], [-2.27, 5.13, 15.86], [-4.53, 5.13, 15.86], [-4.53, 7.65, 16.61], [-2.27, 2.47, 17.44], [-4.53, 4.49, 18.04], [-2.27, 6.5, 18.63], [-4.53, 1.32, 19.46], [-2.27, 3.85, 20.21], [-4.53, 3.85, 20.21], [-4.53, 6.37, 20.95], [-2.27, 1.19, 21.79], [-4.53, 3.2, 22.38], [-2.27, 5.22, 22.98], [-4.53, 0.04, 23.81], [-2.27, 2.56, 24.55], [-4.53, 2.56, 24.55], [-4.53, 5.09, 25.3], [-4.53, 7.91, 26.13], [-4.53, 1.92, 26.73], [-2.27, 3.99, 27.25], [-2.3, 6.86, 28.28], [-2.3, 1.28, 28.86], [-4.52, 1.24, 28.92], [-4.52, 3.82, 29.53], [-4.6, 6.71, 30.58], [-4.41, 0.98, 31.51], [-2.21, 2.86, 31.27], [-2.48, 5.45, 32.23], [-11.33, 7.58, 7.18], [-2.27, 0.14, 7.3], [-11.33, 2.12, 8.38], [-11.33, 5.04, 8.86], [-0.0, 6.9, 9.27], [-0.0, 1.07, 9.98], [0.0, 3.94, 10.83], [-11.33, 6.45, 11.53], [-0.0, 6.46, 11.53], [-11.33, 0.93, 12.26], [-11.33, 3.75, 13.1], [0.0, 5.77, 13.69], [-11.33, 7.78, 14.28], [0.0, 2.6, 15.12], [-11.33, 5.13, 15.86], [0.0, 5.13, 15.86], [-0.0, 7.65, 16.61], [-11.33, 2.47, 17.44], [0.0, 4.49, 18.04], [-11.33, 6.5, 18.63], [0.0, 1.32, 19.46], [-11.33, 3.85, 20.21], [0.0, 3.85, 20.21], [-0.0, 6.37, 20.95], [-11.33, 1.19, 21.79], [0.0, 3.2, 22.38], [-11.33, 5.22, 22.98], [0.0, 0.04, 23.81], [-11.33, 2.56, 24.55], [0.0, 2.56, 24.55], [-0.0, 5.09, 25.3], [0.0, 7.91, 26.13], [0.0, 1.92, 26.73], [-11.32, 3.98, 27.3], [-11.37, 6.86, 28.07], [-11.32, 1.27, 28.83], [-0.0, 1.17, 28.86], [-0.13, 3.91, 29.46], [-0.05, 6.71, 30.59], [-0.13, 0.86, 31.09], [-11.38, 2.75, 31.23], [-11.3, 5.44, 31.67], [-4.21, 3.32, 56.82], [-7.77, 2.35, 56.81], [-2.05, 4.86, 56.5], [-0.12, 2.05, 55.69], [-10.29, 0.94, 55.49], [-4.49, 1.23, 54.09], [-9.59, 7.24, 54.16], [-7.92, 0.21, 53.18], [-2.59, 2.84, 52.98], [-0.94, 0.12, 51.82], [-8.27, 6.86, 51.81], [-3.88, 3.22, 50.63], [-11.24, 1.22, 50.65], [-7.17, 2.12, 49.45], [-2.04, 4.86, 49.46], [-0.37, 2.12, 48.28], [-9.97, 0.86, 48.28], [-4.45, 1.22, 47.09], [-9.54, 7.22, 47.11], [-7.74, 0.12, 45.91], [-2.61, 2.86, 45.92], [-0.94, 0.12, 44.75], [-8.27, 6.86, 44.74], [-3.88, 3.22, 43.55], [-11.24, 1.22, 43.57], [-7.17, 2.12, 42.38], [-2.04, 4.86, 42.38], [-0.37, 2.12, 41.21], [-9.97, 0.86, 41.2], [-4.45, 1.22, 40.02], [-9.54, 7.22, 40.04], [-7.74, 0.12, 38.84], [-2.61, 2.86, 38.85], [-1.15, 0.25, 37.61], [-8.18, 6.77, 37.77], [-3.94, 3.24, 36.44], [-11.22, 1.1, 36.63], [-6.85, 2.14, 34.77], [-2.33, 5.05, 35.2], [-0.88, 2.39, 34.23], [-9.79, 0.71, 34.27], [-9.57, 7.4, 33.27], [-3.07, 7.32, 56.82], [-6.64, 6.35, 56.81], [-3.19, 0.86, 56.5], [1.01, 6.05, 55.69], [-9.16, 4.94, 55.49], [-3.36, 5.23, 54.09], [-10.73, 3.24, 54.16], [-6.79, 4.22, 53.18], [-1.46, 6.84, 52.98], [0.19, 4.12, 51.82], [-9.4, 2.86, 51.81], [-2.75, 7.22, 50.63], [-10.11, 5.22, 50.65], [-6.04, 6.12, 49.45], [-3.17, 0.86, 49.46], [0.76, 6.12, 48.28], [-8.84, 4.86, 48.28], [-3.31, 5.22, 47.09], [-10.68, 3.22, 47.11], [-6.6, 4.12, 45.91], [-1.48, 6.86, 45.92], [0.19, 4.12, 44.75], [-9.4, 2.86, 44.74], [-2.75, 7.22, 43.55], [-10.11, 5.22, 43.57], [-6.04, 6.12, 42.38], [-3.17, 0.86, 42.38], [0.76, 6.12, 41.21], [-8.84, 4.86, 41.2], [-3.31, 5.22, 40.02], [-10.68, 3.22, 40.04], [-6.6, 4.12, 38.84], [-1.48, 6.86, 38.85], [0.08, 4.18, 37.59], [-9.4, 2.84, 37.64], [-2.84, 7.33, 36.52], [-10.13, 5.28, 36.65], [-5.87, 6.06, 35.45], [-3.55, 0.92, 35.05], [0.51, 6.38, 34.51], [-8.97, 4.93, 34.19], [-11.02, 3.09, 33.86]], "relaxed_positions_A": [[-6.8, 7.58, 7.18], [-11.33, 0.14, 7.3], [-6.8, 2.12, 8.38], [-6.8, 5.04, 8.86], [-9.06, 6.9, 9.27], [-9.07, 1.07, 9.98], [-9.06, 3.94, 10.83], [-6.8, 6.45, 11.53], [-9.06, 6.46, 11.53], [-6.8, 0.93, 12.26], [-6.8, 3.75, 13.1], [-9.06, 5.77, 13.69], [-6.8, 7.78, 14.28], [-9.06, 2.6, 15.12], [-6.8, 5.13, 15.86], [-9.06, 5.13, 15.86], [-9.06, 7.65, 16.61], [-6.8, 2.47, 17.44], [-9.06, 4.49, 18.04], [-6.8, 6.5, 18.63], [-9.06, 1.32, 19.46], [-6.8, 3.85, 20.21], [-9.06, 3.85, 20.21], [-9.06, 6.37, 20.95], [-6.8, 1.19, 21.79], [-9.06, 3.2, 22.38], [-6.8, 5.22, 22.98], [-9.06, 0.04, 23.81], [-6.8, 2.56, 24.55], [-9.06, 2.56, 24.55], [-9.06, 5.09, 25.3], [-9.06, 7.91, 26.13], [-9.06, 1.92, 26.73], [-6.79, 3.98, 27.27], [-6.69, 6.85, 28.18], [-6.75, 1.26, 28.97], [-9.04, 1.29, 28.93], [-8.94, 3.77, 29.45], [-9.02, 6.73, 30.48], [-8.99, 0.91, 31.3], [-6.75, 2.79, 31.41], [-6.88, 5.44, 32.02], [-2.27, 7.58, 7.18], [-6.8, 0.14, 7.3], [-2.27, 2.12, 8.38], [-2.27, 5.04, 8.86], [-4.53, 6.9, 9.27], [-4.54, 1.07, 9.98], [-4.53, 3.94, 10.83], [-2.27, 6.45, 11.53], [-4.53, 6.46, 11.53], [-2.27, 0.93, 12.26], [-2.27, 3.75, 13.1], [-4.53, 5.77, 13.69], [-2.27, 7.78, 14.28], [-4.53, 2.6, 15.12], [-2.27, 5.13, 15.86], [-4.53, 5.13, 15.86], [-4.53, 7.65, 16.61], [-2.27, 2.47, 17.44], [-4.53, 4.49, 18.04], [-2.27, 6.5, 18.63], [-4.53, 1.32, 19.46], [-2.27, 3.85, 20.21], [-4.53, 3.85, 20.21], [-4.53, 6.37, 20.95], [-2.27, 1.19, 21.79], [-4.53, 3.2, 22.38], [-2.27, 5.22, 22.98], [-4.53, 0.04, 23.81], [-2.27, 2.56, 24.55], [-4.53, 2.56, 24.55], [-4.53, 5.09, 25.3], [-4.53, 7.91, 26.13], [-4.53, 1.92, 26.73], [-2.27, 3.99, 27.25], [-2.31, 6.86, 28.29], [-2.3, 1.27, 28.88], [-4.52, 1.23, 28.92], [-4.53, 3.82, 29.53], [-4.6, 6.69, 30.56], [-4.41, 1.0, 31.56], [-2.2, 2.86, 31.28], [-2.5, 5.45, 32.23], [-11.33, 7.58, 7.18], [-2.27, 0.14, 7.3], [-11.33, 2.12, 8.38], [-11.33, 5.04, 8.86], [-0.0, 6.9, 9.27], [-0.0, 1.07, 9.98], [0.0, 3.94, 10.83], [-11.33, 6.45, 11.53], [-0.0, 6.46, 11.53], [-11.33, 0.93, 12.26], [-11.33, 3.75, 13.1], [0.0, 5.77, 13.69], [-11.33, 7.78, 14.28], [0.0, 2.6, 15.12], [-11.33, 5.13, 15.86], [0.0, 5.13, 15.86], [0.0, 7.65, 16.61], [-11.33, 2.47, 17.44], [0.0, 4.49, 18.04], [-11.33, 6.5, 18.63], [0.0, 1.32, 19.46], [-11.33, 3.85, 20.21], [0.0, 3.85, 20.21], [0.0, 6.37, 20.95], [-11.33, 1.19, 21.79], [0.0, 3.2, 22.38], [-11.33, 5.22, 22.98], [0.0, 0.04, 23.81], [-11.33, 2.56, 24.55], [0.0, 2.56, 24.55], [0.0, 5.09, 25.3], [0.0, 7.91, 26.13], [0.0, 1.92, 26.73], [-11.32, 3.97, 27.31], [-11.37, 6.86, 28.06], [-11.31, 1.26, 28.85], [-0.0, 1.15, 28.86], [-0.14, 3.93, 29.47], [-0.07, 6.71, 30.63], [-0.13, 0.86, 31.1], [-11.36, 2.76, 31.24], [-11.3, 5.45, 31.68], [-4.22, 3.31, 56.86], [-7.79, 2.34, 56.85], [-2.07, 4.86, 56.53], [-0.14, 2.04, 55.73], [-10.31, 0.94, 55.52], [-4.51, 1.22, 54.13], [-9.61, 7.24, 54.2], [-7.94, 0.21, 53.21], [-2.61, 2.84, 53.01], [-0.96, 0.11, 51.86], [-8.29, 6.86, 51.85], [-3.9, 3.22, 50.66], [-11.26, 1.21, 50.68], [-7.19, 2.11, 49.48], [-2.06, 4.86, 49.49], [-0.39, 2.11, 48.32], [-9.99, 0.85, 48.31], [-4.46, 1.21, 47.12], [-9.56, 7.22, 47.14], [-7.75, 0.11, 45.95], [-2.63, 2.86, 45.96], [-0.96, 0.11, 44.78], [-8.29, 6.86, 44.78], [-3.9, 3.22, 43.59], [-11.26, 1.21, 43.61], [-7.19, 2.11, 42.41], [-2.06, 4.86, 42.42], [-0.39, 2.11, 41.25], [-9.99, 0.85, 41.24], [-4.46, 1.21, 40.05], [-9.56, 7.22, 40.07], [-7.75, 0.11, 38.87], [-2.63, 2.86, 38.88], [-1.19, 0.27, 37.63], [-8.19, 6.76, 37.8], [-3.97, 3.23, 36.48], [-11.26, 1.07, 36.67], [-6.86, 2.14, 34.78], [-2.42, 5.07, 35.19], [-0.89, 2.42, 34.25], [-9.77, 0.68, 34.32], [-9.57, 7.41, 33.31], [-3.09, 7.32, 56.86], [-6.66, 6.35, 56.85], [-3.2, 0.85, 56.53], [0.99, 6.05, 55.73], [-9.17, 4.94, 55.52], [-3.37, 5.23, 54.13], [-10.74, 3.23, 54.2], [-6.81, 4.21, 53.21], [-1.48, 6.84, 53.01], [0.18, 4.11, 51.86], [-9.42, 2.86, 51.85], [-2.77, 7.22, 50.66], [-10.13, 5.22, 50.68], [-6.05, 6.12, 49.48], [-3.19, 0.85, 49.49], [0.74, 6.12, 48.32], [-8.86, 4.86, 48.31], [-3.33, 5.22, 47.12], [-10.69, 3.22, 47.14], [-6.62, 4.12, 45.95], [-1.49, 6.86, 45.96], [0.18, 4.11, 44.78], [-9.42, 2.86, 44.78], [-2.77, 7.22, 43.59], [-10.13, 5.22, 43.61], [-6.05, 6.12, 42.41], [-3.19, 0.85, 42.42], [0.74, 6.12, 41.25], [-8.86, 4.86, 41.24], [-3.33, 5.22, 40.05], [-10.69, 3.22, 40.07], [-6.62, 4.12, 38.87], [-1.49, 6.86, 38.88], [0.01, 4.2, 37.6], [-9.42, 2.84, 37.65], [-2.86, 7.35, 36.56], [-10.15, 5.29, 36.68], [-5.88, 6.05, 35.56], [-3.58, 0.94, 35.05], [0.49, 6.39, 34.54], [-8.95, 4.94, 34.22], [-11.0, 3.07, 33.88]], "largest_force_eV_per_A": 0.014}, "notes_on_the_results": {"warnings": ["Alone, the slab of KSnAs has states deep in its gap, as a face that isn't fully reconstructed does. Its bare levels, the dipole and the work may therefore be far from a real surface's, and so may the line-up where the crystals hardly bond.", "The joined cell has next to no gap in r²SCAN, so the offsets depend on how the states there are filled."]}, "run_times": ["structure search with the learned potential PET-MAD and D3 (210 atoms): 343 s on 16 vCPUs (AMD EPYC).", "r²SCAN+rVV10 potentials and edges of a bulk crystal in our DFT code, 2 runs (6 to 7 atoms): 5 to 12 s each on 16 vCPUs (AMD EPYC, Intel Xeon).", "HSE06 band edges of a bulk crystal in our DFT code, 2 runs (6 to 7 atoms): 9 to 14 s each on 16 vCPUs (AMD EPYC).", "r²SCAN+rVV10 relaxation of a slab in our DFT code, 5 runs (84 to 210 atoms): 135 to 2,033 s each on 16 vCPUs (Intel Xeon).", "r²SCAN+rVV10 single point of a slab in our DFT code, 2 runs (210 atoms): 546 to 751 s each on 60 vCPUs (Intel Xeon).", "r²SCAN+rVV10 single point of a slab in our DFT code, 3 runs (84 to 126 atoms): 126 to 215 s each on 16 vCPUs (AMD EPYC, Intel Xeon)."]}